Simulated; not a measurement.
{"series": "Clean interfaces of W(110) with liners and caps", "what_changes": "the partner, with the strain and turn that fit it", "about": "These values are gathered from the members' own records, and the series may have further members that aren't given here. A pair of members is compared in the methods that have both. The methods disagree on it if two put it in opposite orders, each by more than any stated margin, and it's otherwise too close to tell if one is within that margin. Signs are counted likewise. A percentage is null where the mean size is within the margin. Agreement between methods doesn't show that they're right.", "quantities": [{"quantity": "the work of adhesion, in J/m²", "methods_and_checks": ["The other methods are single points on those structures, scaled to their own volumes of the wire. This sort missed its lab check, of works of adhesion. Differences between pairs were off by 1.35 J/m², or 143% of their measured size. Ours was the weakest of the one to three interfaces that we calculated for a pair. Those are at 0 K, and their bare faces can be far more reactive than real ones, while most measurements were made hot."], "members": [{"member": "coincidence interface of W(110) with Al-terminated α-Al2O3(0001)", "note": "The partner is strained by up to 3.4%, which a thick film wouldn't be. For the cell that is parted in the wire the DFT code warned of lost_moment (in PBEsol and RPBE). ", "r²SCAN": 1.47, "r²SCAN+rVV10": 1.91, "PBEsol": 1.59, "RPBE": 0.99}, {"member": "coincidence interface of W(110) with N-terminated TiN(111)", "note": "For the cell that is parted in the wire the DFT code warned of unconfirmed_nonmagnetic_state (in r²SCAN and r²SCAN+rVV10).", "r²SCAN": 4.57, "r²SCAN+rVV10": 5.35, "PBEsol": 5.53, "RPBE": 3.82}], "agreement": {"margin": 0.05, "all methods": {"on_each_member's_sign": {"agree": 2, "disagree": 0}, "on_each_pair's_order": {"agree": 1, "disagree": 0}}, "r²SCAN+rVV10 against r²SCAN": {"on_each_member's_sign": {"agree": 2, "disagree": 0}, "on_each_pair's_order": {"agree": 1, "disagree": 0}, "mean_difference": 0.61, "mean_absolute_difference_as_percent_of_the_mean_size": 20.2, "mean_absolute_difference_in_changes_between_members_as_percent_of_their_mean_size": 11.0}, "PBEsol against r²SCAN": {"on_each_member's_sign": {"agree": 2, "disagree": 0}, "on_each_pair's_order": {"agree": 1, "disagree": 0}, "mean_difference": 0.54, "mean_absolute_difference_as_percent_of_the_mean_size": 17.9, "mean_absolute_difference_in_changes_between_members_as_percent_of_their_mean_size": 27.1}, "RPBE against r²SCAN": {"on_each_member's_sign": {"agree": 2, "disagree": 0}, "on_each_pair's_order": {"agree": 1, "disagree": 0}, "mean_difference": -0.615, "mean_absolute_difference_as_percent_of_the_mean_size": 20.4, "mean_absolute_difference_in_changes_between_members_as_percent_of_their_mean_size": 8.7}}}]}